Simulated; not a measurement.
{"reaction": "HfCpCl3 + Si(OH)(CH3)(OSiH3)2 → Hf(OSi(CH3)(OSiH3)2)Cl3 + CpH", "site": "Si(OH)(CH3)(OSiH3)2 stands for a silanol beside a methyl. The surface is a low-k SiOCH.", "what": "Exchange. It breaks Hf–C and H–O, and makes Hf–O and H–C.", "abbreviations": {"CpH": "cyclopentadiene, C5H6", "Cp": "cyclopentadienyl, C5H5"}, "about": "In area-selective deposition, unwanted growth often starts at a few sites or flaws of the surface that should stay bare. This is one first reaction at such a site, of a precursor, a fragment of one, an inhibitor, a co-reactant or a by-product. The second reactant is a small molecule that stands for one site of a surface, and its other groups only cap the bonds that would go on into the solid. It's free in the gas, so it lacks the solid's stiffness, crowding and neighbouring sites, and a cap that bends round and binds can set a value or a trend. Each molecule is taken as a monomer, though some dimerise, as many of Al's do. The entropies and rates are those of two free molecules, so they don't give a chance of sticking to a surface. The reaction was listed by rule, so the same pair may react faster in another way, and its molecules may never have been made. A complex may be held by a cap, and needn't be the lowest. Formulas show which atoms were joined at the start, and no multiple bonds.", "method": {"program": "PySCF 2.15.1, in Gaussian basis sets with density fitting. Elements beyond Kr have scalar-relativistic core potentials, and lighter ones no relativity.", "search": "The learned potential OrbMol-v2 searched each molecule's shapes, conformers and spins. It sought the path from random guesses with the bonds half made, and by drawing the free molecules together, and followed each saddle down on both sides. Isomers of one complex are taken to interconvert freely.", "structures": "The lowest few forms of each molecule and the lowest path's saddles were relaxed in ωB97X-D3(BJ), in def2-TZVP with def2-SVP on C and H. So were that path's intermediates, and the reactants' complex and the deepest one where the potential binds them by over 34 kJ/mol, in one whole spin. That functional also gave the harmonic vibrations (by finite differences), the dipoles, the Mayer bond orders and the Hirshfeld charges, whose free atoms are spherical, spin-restricted Hartree–Fock ones.", "energies": "Single points on those structures in def2-TZVPD, with no counterpoise correction. ωB97M-V is the main method, and each molecule has the spin that is lowest in it. Open shells are unrestricted, and so is a singlet saddle, pair's complex or molecule with a partly filled d shell, where ωB97X-D3(BJ) finds that lower. Those states were tested for stability only in that functional, from which the others start. The d⁰ molecules of Cr, Ru and Os were tested too, unless a doubt says otherwise, but are taken as open shells only where all four functionals prefer that by 8 kJ/mol or more, since exact exchange favours it. Other singlet molecules are restricted and untested. r²SCAN has no exact exchange, and usually puts barriers too low. Spin–orbit coupling is left out, but for the levels of free O, OH and halogen atoms, which are from separate first-order PBE0 runs in our DFT code.", "thermal_terms": "Ideal gases at 1 bar, of rigid rotors with unscaled harmonic vibrations, each in one conformer. The entropy of modes under about 100 cm⁻¹ is damped by Grimme's formula. All the methods share these terms.", "rates": "Transition-state theory from the free reactants over each saddle, with Eckart's tunnelling. That is in series with their meeting, as hard spheres 5 Å across, and with the products' parting, by detailed balance with such a meeting (or for a single product, with its falling apart at kT/h). They're forward rates, in the limit of high pressure, with any complex in a steady state. An error of 10 kJ/mol changes one eightfold at 300 °C. The shared entropies' error can be tenfold too, and isn't in the spread."}, "known_errors": ["Against measurements on small molecules, ωB97M-V missed three of our five marks. Its reaction enthalpies are off by 7 kJ/mol on average (8%) in 27 cases with no transition metal, which passed, and by 20 (24%) in 14 with one, which missed. Its 16 rates of abstraction are off threefold on average, which passed. Its 12 other rates are off twentyfold, and their changes between like cases by 106%, which missed. The worst are its only two of transition metals: Ti(NMe2)4 with NH3 is ten million times too slow, for no known reason, and Fe(CO)4 with H2, which changes spin, 20,000 times too fast. Its 20 activation energies are off by 7 kJ/mol (42%), which missed. In that order CCSD(T), which lacks that Ti case, is off by 6%, 16%, elevenfold, eightfold and 21%. Four more cases have no calculated rate. Nearly all the rates are of silanes and germanes, and none is of Mo, W, Ru, Rh or Ir, nor of an exchange between centres, a silylation, an addition to an oxo or a transfer of O.", "In 47 random cases with a rate, most of them small, a separate search from other random starts gave one over ten times higher in 1 (2%), by 300,000 times, and over ten times lower in 2.", "DFT refines only the potential's lowest saddle for a stage, unless that fails. ", "No site's model was checked against a measurement on a surface. So a small difference between two sites may be chance."], "molecules": {"HfCpCl3": {"spin": "singlet", "reacting_bonds": ["Hf–C 2.47 Å, order 0.37; summed over that group's 5 donor atoms, 1.82"], "charges_e": ["Hf +0.56"], "dipole_D": 4.32, "symmetry_number": 1}, "Si(OH)(CH3)(OSiH3)2": {"spin": "singlet", "reacting_bonds": ["H–O 0.96 Å, order 0.93"], "dipole_D": 0.54, "symmetry_number": 1}, "Hf(OSi(CH3)(OSiH3)2)Cl3": {"spin": "singlet", "reacting_bonds": ["Hf–O 1.91 Å, order 1.11"], "charges_e": ["Hf +0.69"], "dipole_D": 2.62, "symmetry_number": 1}, "CpH": {"spin": "singlet", "reacting_bonds": ["H–C 1.11 Å, order 0.92"], "dipole_D": 0.49, "symmetry_number": 2}}, "reaction_enthalpy_at_298_K_kJ_mol": {"ωB97M-V": 3.0, "PW6B95-D3(BJ)": 2.6, "PBE0-D3(BJ)": 5.4, "r²SCAN-D4": -2.7, "range": "8.1 kJ/mol, of values near zero", "signs": "differ"}, "of_which_zero_point_kJ_mol": -0.9, "reaction_entropy_at_298_K_J_mol_K": -30.4, "ωB97M-V_reaction_free_energy_at_1_bar_kJ_mol": {"100 °C": 14.6, "200 °C": 18.2, "300 °C": 21.9, "400 °C": 25.8}, "paths": [{"whole_spin": "singlet", "tries": 224, "path": "The lowest found. A lower one may exist.", "stages": [{"saddle_between": "the reactants' complex and the products' complex, by descents on the potential, whose saddle is like this one", "imaginary_mode_cm-1": "1269i", "enthalpy_over_the_free_reactants_at_298_K_kJ_mol": {"ωB97M-V": 49.0, "PW6B95-D3(BJ)": 45.1, "PBE0-D3(BJ)": 42.2, "r²SCAN-D4": 33.7, "range": "15.3 kJ/mol, 36% of their mean size", "signs": "agree"}, "of_which_zero_point_kJ_mol": -7.1, "entropy_at_298_K_J_mol_K": -244.2, "parting": ["Hf–C 2.53 Å, order 0.42; summed over that group's 5 donor atoms, 0.75", "H–O 1.25 Å, order 0.35"], "forming": ["Hf–O 2.08 Å, order 0.68", "H–C 1.40 Å, order 0.49"], "other_bonds_between_the_two": ["Hf–Si 3.52 Å, order 0.14", "Hf–H 2.32 Å, order 0.19"], "charge_on_the_first_reactants_atoms_e": -0.01, "structure_Å": "Hf 0.00 0.00 0.00; C -0.48 3.59 -0.46; H -0.10 4.58 -0.18; C 0.08 2.75 -1.47; H 1.07 2.86 -1.92; C -0.81 1.69 -1.69; H -0.71 0.93 -2.47; C -2.01 1.93 -0.89; H -2.90 1.30 -0.89; C -1.81 3.10 -0.18; H -2.52 3.53 0.54; Cl 0.60 -1.33 1.87; Cl 1.94 -0.30 -1.26; Cl -1.58 -1.47 -0.97; C 0.29 3.82 3.05; H 1.14 4.34 2.58; H 0.32 4.03 4.13; H -0.65 4.23 2.65; Si 0.40 2.00 2.78; O 0.38 1.69 1.14; H 0.06 2.69 0.45; O 1.75 1.41 3.43; Si 3.13 0.56 3.16; H 3.34 0.39 1.71; H 4.25 1.35 3.73; H 3.06 -0.75 3.85; O -0.92 1.27 3.40; Si -2.11 0.33 2.79; H -3.40 1.04 2.92; H -2.16 -1.00 3.43; H -1.91 0.15 1.32"}], "lowest_complexes_found": [{"what": "the reactants' complex", "enthalpy_over_the_free_reactants_at_298_K_kJ_mol": {"ωB97M-V": -65.7, "PW6B95-D3(BJ)": -67.3, "PBE0-D3(BJ)": -58.5, "r²SCAN-D4": -54.4, "range": "12.9 kJ/mol, 21% of their mean size", "signs": "agree"}, "entropy_at_298_K_J_mol_K": -228.4, "parting": ["Hf–C 2.46 Å, order 0.40; summed over that group's 5 donor atoms, 1.92", "H–O 0.97 Å, order 0.86"], "forming": ["Hf–O 2.29 Å, order 0.39", "H–C 3.41 Å, order 0.00"], "charge_on_the_first_reactants_atoms_e": -0.07}]}], "rates": {"°C": [100, 200, 300, 400], "log10_rate_constant_cm3_per_molecule_and_s": {"ωB97M-V": [-25.5, -24.1, -23.0, -22.3], "PW6B95-D3(BJ)": [-25.0, -23.6, -22.7, -22.0], "PBE0-D3(BJ)": [-24.6, -23.3, -22.4, -21.8], "r²SCAN-D4": [-23.4, -22.4, -21.6, -21.1], "range": [2.1, 1.7, 1.4, 1.2]}, "ωB97M-V_log10_chance_per_collision": [-15.9, -14.5, -13.5, -12.7], "ωB97M-V_limited_at_300_°C_by": "a saddle", "ωB97M-V_tunnelling_factor_at_the_highest_saddle": [3.2, 2.0, 1.6, 1.4]}, "doubts": ["Some of these results are doubtful; see the notes after them."], "notes_on_the_results": {"doubts": ["The highest saddle is also held by another of the model's groups (Hf–H 2.32 Å, order 0.19). Unless that is a neighbouring group of the site itself, a surface may not offer it, so the saddle may lie too low."]}, "run_times": ["search over shapes, conformers and spins, with the learned potential OrbMol-v2, 4 runs (11 to 20 atoms): 20 to 109 s each on 4 vCPUs (AMD EPYC, Intel Xeon).", "ωB97X-D3(BJ) relaxations and vibrations, and single points in four functionals, in PySCF, 2 runs (14 to 17 atoms): 1,043 to 1,464 s each on 8 vCPUs (AMD EPYC).", "ωB97X-D3(BJ) relaxations and vibrations, and single points in four functionals, in PySCF (20 atoms): 5,148 s on 16 vCPUs (AMD EPYC).", "ωB97X-D3(BJ) relaxations and vibrations, and single points in four functionals, in PySCF (11 atoms): 154 s on 4 vCPUs (AMD EPYC).", "search for a reaction's path, with the learned potential OrbMol-v2, 2 runs (31 atoms): 1,587 to 1,704 s each on 16 vCPUs (AMD EPYC).", "ωB97X-D3(BJ) saddle search and vibrations, and single points in four functionals, in PySCF (31 atoms): 4,497 s on 32 vCPUs (AMD EPYC).", "ωB97X-D3(BJ) relaxation of a complex, its vibrations, and single points in four functionals, in PySCF (31 atoms): 7,551 s on 32 vCPUs (AMD EPYC)."]}